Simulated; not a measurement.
{"property": "energy of slip along a plane", "host": "PtSi", "host_structure": "MnP-type", "slip": "slip by [0 1 0] on (1 0 1)", "series": ["The slip by [0 1 0] on (1 0 1) in MnP-type crystals", "Slip in MnP-type PtSi"], "definition": "It's the generalised stacking-fault energy: the excess over the perfect crystal, for each unit of area, as the crystal above a plane slips on that below. Its highest value is the unstable fault energy, and isn't a dislocation's Peierls barrier. On the straight path the atoms and the cell relax only along the normal. Its second half mirrors its first. On the free path they also relax sideways, at right angles to the vector. No atom relaxes along the vector, and the plane keeps its smallest cell, so a lower route may exist. This slip was chosen for its wide gap and short vector, and needn't be one that the crystal uses. Where the plane has unlike gaps between its layers of atoms, the curve is for one of them, which the structure shows.", "method": "r²SCAN, with plane waves and PAW, in a leaning periodic cell of 40 atoms with no vacuum, and one slip plane in its 20 Å. The learned potential PET-MAD mapped 143 shifts, up to 1.3 Å to either side of the straight path, in each of 3 gaps between atomic planes, and chose the gap. Its lowest route gave the free path's starts. The plane waves faded out smoothly about a cutoff of 570 eV, with Gaussian smearing of 0.2 eV, and energies are taken to zero width. It was relaxed on 9×4×2 k-points, and its energy is on 16×7×2. The DFT code's search for lower electronic states ran on each final structure, on the coarser mesh, and included magnetic ones. PBEsol, RPBE and LDA repeated the highest points as single points on r²SCAN's structures, at 330, 330 and 330 eV. The structures were scaled by 0.997 for PBEsol, 1.012 for RPBE and 0.991 for LDA, which brings the pure host to that functional's own volume. There is no spin–orbit coupling, and no vibration or temperature. Neighbours are listed out to 2.95 Å, or to 1.22 times the nearest one's distance if that is more.", "known_errors": "The energy of slip hasn't been checked against measurements. Cells half as long again moved six curves' tops by 0.3% on average. A search on a wider grid, with about four times the points, found no lower unbroken path for any of 20 curves drawn at random.", "geometry_r2SCAN": {"vector_in_the_printed_cells_ang": [-3.61, 0.0, 0.0], "its_length_ang": 3.61, "gap_between_the_atomic_planes_ang": 1.526}, "straight_path": {"highest_energy_mJ_per_m2": {"r2SCAN": 713, "PBEsol": 829, "RPBE": 636, "LDA": 822}, "agreement": "The methods agree on the sign. They span 193, or 26% of their mean size.", "its_share_of_the_vector": 0.45, "steepest_slope_r2SCAN_GPa": 8.64, "curve_r2SCAN": {"share_of_the_vector": [0.071, 0.143, 0.214, 0.286, 0.357, 0.429, 0.45, 0.5], "energy_mJ_per_m2": [102, 315, 496, 620, 695, 713, 713, 713], "restoring_stress_GPa": [7.14, 8.14, 5.64, 3.74, 1.54, 0.1, 0.0, 0.0], "expansion_along_the_normal_ang": [0.03, 0.1, 0.19, 0.29, 0.41, 0.5, 0.51, 0.53], "shortest_distance_across_the_plane_ang": ["Pt–Si 2.44", "Si–Pt 2.49", "Si–Pt 2.45", "Pt–Si 2.43", "Pt–Si 2.41", "Pt–Si 2.40", "Pt–Si 2.39", "Pt–Si 2.39"]}, "at_the_highest_point_r2SCAN": {"on_the_coarser_mesh_mJ_per_m2": 699, "nearest_inequivalent_atoms": [{"element": "Si", "height_ang": -3.31, "neighbours_ang": "1 Pt at 2.344, 1 Pt at 2.429, 2 Pt at 2.454, 2 Pt at 2.731", "bader_charge_e": 1.39}, {"element": "Si", "height_ang": -2.7, "neighbours_ang": "2 Pt at 2.370, 1 Pt at 2.437, 1 Pt at 2.559, 2 Pt at 2.685, 2 Si at 2.932", "bader_charge_e": 1.36}, {"element": "Si", "height_ang": -1.7, "neighbours_ang": "1 Pt at 2.447, 2 Pt at 2.570, 2 Pt at 2.641, 2 Si at 2.932", "bader_charge_e": 0.84}, {"element": "Pt", "height_ang": -1.2, "neighbours_ang": "2 Si at 2.370, 1 Si at 2.395, 1 Si at 2.415, 1 Si at 2.447, 1 Pt at 2.837, 1 Pt at 2.898", "bader_charge_e": -1.56}, {"element": "Pt", "height_ang": -1.17, "neighbours_ang": "1 Si at 2.344, 2 Si at 2.433, 2 Si at 2.570, 1 Pt at 2.827, 1 Pt at 2.919", "bader_charge_e": -1.39}, {"element": "Si", "height_ang": -1.06, "neighbours_ang": "1 Pt at 2.395, 1 Pt at 2.415, 2 Pt at 2.433, 1 Pt at 2.760", "bader_charge_e": 1.23}], "cell_ang": [[3.61, 0.0, 0.0], [0.0, 8.183, 0.0], [-1.625, 2.91, 20.938]], "atoms_ang": ["Pt 2.708 2.990 0.610", "Pt 0.903 7.135 0.653", "Si 0.903 1.363 0.847", "Si 0.903 4.742 1.505", "Si 2.708 6.824 2.270", "Si 2.708 2.020 3.034", "Pt 2.708 4.430 3.083", "Pt 0.903 8.576 3.143", "Pt 2.708 6.846 4.639", "Pt 0.903 2.808 4.677", "Si 0.903 5.218 4.975", "Si 0.903 8.597 5.580", "Si 2.708 2.497 6.579", "Si 2.708 5.875 7.223", "Pt 2.708 8.286 7.083", "Pt 0.903 4.248 7.109", "Pt 1.083 2.518 9.452", "Pt -0.722 6.663 9.478", "Si -0.722 9.073 9.338", "Si -0.722 4.269 9.982", "Si 1.083 6.352 10.981", "Si 1.083 9.730 11.586", "Pt 1.083 3.958 11.885", "Pt -0.722 8.103 11.922", "Pt 1.083 6.373 13.418", "Pt -0.722 2.335 13.478", "Si -0.722 4.746 13.527", "Si -0.722 8.124 14.291", "Si 1.083 10.207 15.056", "Si 1.083 5.403 15.714", "Pt 1.083 7.813 15.909", "Pt -0.722 3.775 15.951", "Pt 1.083 10.228 17.475", "Pt -0.722 6.190 17.529", "Si -0.722 8.601 17.686", "Si -0.722 3.796 18.357", "Si 1.083 5.879 19.142", "Si 1.083 9.258 19.814", "Pt 1.083 3.485 19.970", "Pt -0.722 7.630 20.024"]}}, "free_path": {"highest_energy_mJ_per_m2": {"r2SCAN": 586, "PBEsol": 689, "RPBE": 532, "LDA": 681}, "agreement": "The methods agree on the sign. They span 157, or 25% of their mean size.", "its_share_of_the_vector": 0.68, "curve_r2SCAN": {"share_of_the_vector": [0.071, 0.143, 0.214, 0.286, 0.357, 0.429, 0.5, 0.571, 0.643, 0.68, 0.714, 0.786, 0.857, 0.929], "energy_mJ_per_m2": [98.5, 277, 419, 549, 551, 483, 456, 483, 551, 586, 549, 419, 277, 98.5], "restoring_stress_GPa": [6.68, 6.24, 5.0, 5.01, -2.96, -2.0, 0.0, 2.0, 2.96, 1.47, -5.01, -5.0, -6.24, -6.68], "expansion_along_the_normal_ang": [0.03, 0.09, 0.16, 0.23, 0.55, 0.62, 0.64, 0.62, 0.55, 0.44, 0.23, 0.16, 0.09, 0.03], "move_to_the_side_ang": [0.01, 0.13, 0.29, 0.33, -0.01, -0.04, -0.05, -0.04, -0.01, 0.05, 0.33, 0.29, 0.13, 0.01], "shortest_distance_across_the_plane_ang": ["Si–Pt 2.44", "Pt–Si 2.47", "Pt–Si 2.41", "Si–Pt 2.39", "Pt–Si 2.44", "Si–Pt 2.43", "Si–Pt 2.42", "Si–Pt 2.43", "Pt–Si 2.44", "Pt–Si 2.44", "Si–Pt 2.39", "Pt–Si 2.41", "Pt–Si 2.47", "Si–Pt 2.44"]}, "at_the_highest_point_r2SCAN": {"on_the_coarser_mesh_mJ_per_m2": 583, "nearest_inequivalent_atoms": [{"element": "Si", "height_ang": -1.63, "neighbours_ang": "1 Pt at 2.453, 2 Pt at 2.528, 2 Pt at 2.658, 2 Si at 2.940, 1 Si at 2.991", "bader_charge_e": 0.86}, {"element": "Pt", "height_ang": -1.16, "neighbours_ang": "2 Si at 2.375, 1 Si at 2.440, 1 Si at 2.453, 1 Si at 2.477, 1 Pt at 2.809, 1 Pt at 2.823", "bader_charge_e": -1.5}, {"element": "Pt", "height_ang": -1.16, "neighbours_ang": "1 Si at 2.355, 2 Si at 2.422, 2 Si at 2.528, 1 Pt at 2.794, 1 Pt at 2.817", "bader_charge_e": -1.41}, {"element": "Si", "height_ang": -0.95, "neighbours_ang": "2 Pt at 2.422, 1 Pt at 2.441, 1 Pt at 2.477, 1 Pt at 2.837", "bader_charge_e": 1.12}, {"element": "Pt", "height_ang": 1.16, "neighbours_ang": "2 Si at 2.376, 1 Si at 2.441, 1 Si at 2.453, 1 Si at 2.477, 1 Pt at 2.809, 1 Pt at 2.824", "bader_charge_e": -1.49}, {"element": "Si", "height_ang": 1.63, "neighbours_ang": "1 Pt at 2.453, 2 Pt at 2.528, 2 Pt at 2.657, 2 Si at 2.940", "bader_charge_e": 0.86}], "cell_ang": [[3.61, 0.0, 0.0], [0.0, 8.183, 0.0], [1.155, 2.859, 20.862]], "atoms_ang": ["Pt 2.708 2.906 0.647", "Pt 0.903 7.052 0.678", "Si 0.903 1.281 0.877", "Si 0.903 4.655 1.526", "Si 2.708 6.732 2.306", "Si 2.708 1.927 3.060", "Pt 2.708 4.340 3.112", "Pt 0.903 8.450 3.165", "Pt 2.708 6.658 4.678", "Pt 0.903 2.605 4.711", "Si 0.903 5.066 5.004", "Si 0.903 8.431 5.600", "Si 2.708 2.322 6.642", "Si 2.708 5.629 7.322", "Pt 2.708 8.096 7.108", "Pt 0.903 4.027 7.116", "Pt 3.863 2.552 9.427", "Pt 2.058 6.665 9.435", "Si 2.058 9.133 9.219", "Si 2.058 4.256 9.902", "Si 3.863 6.331 10.943", "Si 3.863 9.695 11.540", "Pt 3.863 3.974 11.831", "Pt 2.058 8.103 11.865", "Pt 3.863 6.311 13.378", "Pt 2.058 2.238 13.431", "Si 2.058 4.651 13.484", "Si 2.058 8.030 14.237", "Si 3.863 10.106 15.017", "Si 3.863 5.297 15.667", "Pt 3.863 7.709 15.865", "Pt 2.058 3.672 15.897", "Pt 3.863 10.124 17.432", "Pt 2.058 6.068 17.478", "Si 2.058 8.483 17.637", "Si 2.058 3.677 18.309", "Si 3.863 5.760 19.097", "Si 3.863 9.137 19.768", "Pt 3.863 3.369 19.927", "Pt 2.058 7.496 19.973"]}}, "perfect_crystal_r2SCAN": {"space_group": "Pnma (62)", "unstrained_cell_to_which_the_indices_refer": {"a_ang": 5.617, "b_ang": 3.61, "c_ang": 5.951, "alpha": 90.0, "beta": 90.0, "gamma": 90.0}, "bulk_modulus_at_fixed_shape_and_sites_GPa": 212, "atoms": [{"element": "Pt", "neighbours_ang": "1 Si at 2.416, 2 Si at 2.440, 1 Si at 2.535, 2 Si at 2.668, 2 Pt at 2.887, 2 Pt at 2.929", "bader_charge_e": -1.17}, {"element": "Si", "neighbours_ang": "1 Pt at 2.416, 2 Pt at 2.440, 1 Pt at 2.535, 2 Pt at 2.668, 2 Si at 2.864", "bader_charge_e": 1.17}]}, "run_times": ["r²SCAN relaxation of the perfect crystal, in the DFT code (8 atoms): 153 s on 8 vCPUs (AMD EPYC).", "a search of paths of slip on the learned potential PET-MAD (24 atoms): 92 s on 16 vCPUs (Intel Xeon).", "r²SCAN single points of the perfect crystal, in the DFT code (40 atoms): 253 s on 8 vCPUs (AMD EPYC).", "r²SCAN relaxations and single points along a slip, in the DFT code, 23 runs (40 atoms): 291 to 1,006 s each on 16 vCPUs (AMD EPYC).", "PBEsol search for the perfect crystal's volume, in the DFT code (8 atoms): 27 s on 8 vCPUs (AMD EPYC).", "PBEsol single points on r²SCAN's structures, in the DFT code (40 atoms): 149 s on 16 vCPUs (AMD EPYC).", "RPBE search for the perfect crystal's volume, in the DFT code (8 atoms): 31 s on 8 vCPUs (AMD EPYC).", "RPBE single points on r²SCAN's structures, in the DFT code (40 atoms): 241 s on 16 vCPUs (AMD EPYC).", "LDA search for the perfect crystal's volume, in the DFT code (8 atoms): 22 s on 8 vCPUs (AMD EPYC).", "LDA single points on r²SCAN's structures, in the DFT code (40 atoms): 146 s on 16 vCPUs (AMD EPYC)."]}